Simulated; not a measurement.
{"material": "Fm-3m CoSi₂(110) on Pnma GdAlO₃(001)", "family": "metals on semiconductors and insulators", "design": {"substrate": "GdAlO3", "film": "CoSi2", "fit": 1}, "method": "One abrupt interface between two stoichiometric slabs in vacuum, at 0 K, with the film strained to the substrate. Indices are on the axes of each space group's standard setting. Each crystal was relaxed beforehand in r²SCAN+rVV10 in VASP. The learned potential PET-MAD ranked its faces and endings, and with D3 chose the arrangement, and but for magnetic metals and some other magnets set the film's thinning and inner displacements and each slab's far face, which DFT holds as they are. r²SCAN+rVV10 in our DFT code (PAW, 480 eV, dipole correction) relaxed up to 6 Å on each side of the interface, and the same atoms of each slab alone, for up to three pairs of endings. The values are those of the pair with the highest work of separation less the cost of its two cuts, which is the potential's less what the bare slabs gain in DFT. Band edges are those of the unstrained bulk crystals in HSE06, plus any spin–orbit shift from r²SCAN in VASP, lined up by the atoms' potentials in each slab's middle, and followed to the interface along any field there.", "check_against_measurements": {"summary": "The barriers were compared with published measurements on 249 pairs, whatever face was measured and with a pair's two barriers related by its measured gap, and were 0.45 eV off for electrons and 0.53 for holes (root mean square), with the largest misses on wide gaps. Their differences between two substrates under one metal beat predicting none, though for electrons only narrowly without the gaps of over 5 eV, but those between two metals on one substrate didn't: they were 0.44 eV off against 0.38, though 70% of those measured at 0.2 eV or more had the right sign. The works were compared with those of 62 pairs, mostly from liquid drops on ceramics or glass and then raised by 28% (the median by which the solid metals' calculated surface energies exceed their liquids' measured surface tensions), and were 0.76 J/m² too high on average, most of all on nitrides, SiC and diamond, and their differences were worse than predicting none (1.04 against 0.54 J/m²). The dipole is unchecked. Where two metals' barriers were calculated to differ by 0.65 eV or more, the measured difference was typically a third of that, so a ranking of metals is the calculation's, and may not hold in real contacts. The 25 electron barriers that were calculated at 0.6 eV or less, with 1.5 eV or more for holes, were 0.5 eV too low on average. About a fifth of the library was added after this comparison: most of its magnets, ordered alloys and semimetals, every crystal of over 24 atoms, and those with Pr, Nd or a noble gas. Eleven electron barriers with those metals, seven of them Cr's, were then 0.77 eV off, or 0.43 without Cr on BN, which was 2.2 eV too low. Three more were stopped unfinished.", "properties": {"electron barrier": {"bar": "missed, with an error in a change of substrate of 0.63 eV, against a bar of 0.40 and 1.31 for predicting no change", "least_change_taken_as_resolved": "0.65 eV"}, "hole barrier": {"bar": "missed, with an error in a change of substrate of 0.80 eV, against a bar of 0.40 and 1.71 for predicting no change", "least_change_taken_as_resolved": "0.8 eV"}}, "failed": {"a barrier's change between two metals on one substrate": "an error of 0.44 eV, against a bar of 0.40 and 0.38 for predicting no change", "work of separation": "an error in a change of 1.04 J/m², against a bar of 0.45 and 0.54 for predicting no change"}}, "known_limit": "Against measurements of liquid metals on crystals with a gap, this method's works of separation did worse than predicting no change. They are those of ideal, clean faces, and can be many times the measured ones, above all on diamond, SiC and nitrides. Where our DFT code holds a lanthanide's 4f shell in the core, it uses pslibrary's PAW files with an added f projector. That projector was set by agreement with VASP, so a repeat in VASP isn't wholly independent.", "warnings": ["The 4f electrons of Gd are held in the core, as for a trivalent atom, by pslibrary's PAW files with an added f projector that was set by agreement with VASP.", "Nothing tests how far the two crystals would react in time, or whether this interface could be grown. Other faces, endings or oxygen contents can give very different values."], "substrate": {"formula": "GdAlO3", "space_group": "Pnma", "lattice_lengths_A": [5.278, 7.403, 5.214], "face": "(001)", "cells_in_the_ending": 1, "outer_planes_before_relaxing": "O₂, O at 0.7 Å, Gd₂Al₂ at 1.1 Å, O at 1.5 Å", "on_the_relaxed_bare_face": "each element's outermost atom lies at a depth of 0.0 Å for O, 0.8 Å for Gd and 1.0 Å for Al", "hse06_gap_eV": 6.84, "r2scan_rvv10_gap_without_spin_orbit_coupling_eV": 5.81, "spin_orbit_coupling_included": true, "bare_ionisation_energy_eV": 7.66, "bare_electron_affinity_eV": 0.83}, "film": {"formula": "CoSi2", "space_group": "Fm-3m", "lattice_lengths_A": [5.308, 5.308, 5.308], "face": "(110)", "cells_in_the_ending": 1, "outer_planes_before_relaxing": "CoSi₂, CoSi₂ at 1.9 Å", "on_the_relaxed_bare_face": "each element's outermost atom lies at a depth of 0.0 Å for Co and 0.1 Å for Si", "note": "The lattice lengths are the unstrained crystal's, and the bare levels the strained film's.", "bare_work_function_eV": 5.01}, "fit": "2 cells of CoSi₂(110) on 1 of GdAlO₃(001), with [001] along [100], in 39.1 Å² and 112 atoms; the film is strained by −0.6% and −1.4% in the plane and +0.8% along its normal", "values": {"electron_barrier_eV": 2.46, "hole_barrier_eV": 4.38, "work_of_separation_J_per_m2": 1.81, "shortest_distance_across_A": 1.75, "interface_dipole_eV": 1.72}, "standard_errors": {}, "definitions": {"electron_barrier_eV": "The substrate's conduction edge less the Fermi level.", "hole_barrier_eV": "The Fermi level less the substrate's valence edge.", "work_of_separation_J_per_m2": "The energy to part the interface into two relaxed slabs, with the film still strained.", "shortest_distance_across_A": "The shortest distance between an atom of the substrate and one of the film.", "interface_dipole_eV": "How far joining raises the film's levels against the substrate's, from where a common vacuum level puts them."}, "search": ["the learned potential PET-MAD, with D3's dispersion, relaxed 32 placings of 2 pairs of endings, and has a work of separation of 1.89 J/m² for this one", "GdAlO₃ ends, before relaxing and in one cell of its face, in O₂, O at 0.7 Å, Gd₂Al₂ at 1.1 Å, O at 1.5 Å", "CoSi₂ ends, before relaxing and in one cell of its face, in CoSi₂, CoSi₂ at 1.9 Å", "the potential has no spin, and was given Y in place of Gd"], "other_endings": ["in the same DFT with GdAlO₃ ending in O, O at 0.4 Å, O at 1.1 Å, Gd₂Al₂ at 1.5 Å (the cut goes through a plane of O₂, and leaves it partly filled, with O), which ranks 0.30 J/m² behind: electron barrier 2.41 eV, hole barrier 4.43 eV, dipole +1.33 eV and work of separation 1.66 J/m², with a bare ionisation energy of 8.11 eV for GdAlO₃ and Si–O nearest across (its joined cell's furthest atom, of O, moved 0.71 Å)"], "bonding": "shortest distance across 1.75 Å (Si–O, the film's atom first); contacts within 1.17 times their covalent radii and 0.7 Å of both atoms' shortest: Si–O 5.1 per nm² at 1.75 Å, Co–O 2.6 per nm² at 2.09 Å, Si–Gd 10.2 per nm² at 3.19–3.34 Å, Co–Gd 2.6 per nm² at 3.26 Å", "structure": {"cell_A": [[5.278, 0.0, 0.0], [0.0, 7.403, 0.0], [0.0, 0.0, 44.8]], "symbols": "O O O Gd Al Al Gd O O O O O O Gd Al Al Gd O O O O O O Gd Al Al Gd O O O O O O Gd Al Al Gd O O O O O O Gd Al Al Gd O O O O O O Gd Al Al Gd O O O O O O Gd Al Al Gd O O O Co Si Si Co Si Si Co Si Si Co Si Si Co Si Si Co Si Si Co Si Si Co Si Si Co Si Si Co Si Si Co Si Si Co Si Si Co Si Si Co Si Si", "substrate_atoms": 70, "positions_from_the_learned_potential_A": [[1.69, 3.58, 7.26], [1.69, 0.13, 7.26], [5.28, 5.55, 7.8], [2.72, 1.85, 8.1], [0.14, 7.35, 8.23], [0.14, 3.75, 8.23], [2.41, 5.55, 8.06], [5.06, 1.85, 8.31], [3.75, 3.98, 9.19], [3.76, 7.12, 9.19], [1.06, 3.98, 9.78], [1.07, 7.12, 9.78], [2.49, 1.85, 10.31], [4.99, 5.55, 10.67], [2.64, 0.0, 10.74], [2.64, 3.7, 10.74], [0.23, 1.85, 10.81], [2.77, 5.55, 11.16], [4.16, 3.37, 11.83], [4.16, 0.33, 11.83], [1.55, 3.38, 12.27], [1.55, 0.32, 12.27], [0.08, 5.55, 12.94], [2.85, 1.85, 13.28], [0.0, 0.0, 13.33], [0.0, 3.7, 13.33], [2.42, 5.55, 13.38], [5.2, 1.85, 13.73], [3.77, 4.0, 14.45], [3.77, 7.1, 14.45], [1.13, 4.0, 14.82], [1.13, 7.1, 14.82], [2.56, 1.85, 15.54], [5.06, 5.55, 15.89], [2.64, 0.0, 15.94], [2.64, 3.7, 15.94], [0.22, 1.85, 15.99], [2.72, 5.55, 16.34], [4.15, 3.4, 17.06], [4.15, 0.3, 17.06], [1.51, 3.4, 17.43], [1.51, 0.3, 17.43], [0.08, 5.55, 18.15], [2.85, 1.85, 18.5], [0.0, 0.0, 18.55], [0.0, 3.7, 18.55], [2.42, 5.55, 18.6], [5.2, 1.85, 18.94], [3.73, 4.02, 19.62], [3.73, 7.08, 19.62], [1.11, 4.0, 20.08], [1.11, 7.1, 20.08], [2.53, 1.85, 20.73], [5.01, 5.55, 21.02], [2.67, 0.01, 21.17], [2.67, 3.69, 21.17], [0.28, 1.85, 21.15], [2.74, 5.55, 21.58], [4.27, 3.44, 22.1], [4.27, 0.26, 22.1], [1.62, 3.38, 22.78], [1.62, 0.32, 22.78], [0.19, 5.55, 23.3], [2.74, 1.85, 24.1], [5.26, 0.02, 23.6], [5.26, 3.68, 23.6], [2.4, 5.55, 23.8], [5.12, 1.85, 24.08], [3.77, 3.96, 24.68], [3.77, 7.15, 24.68], [0.21, 1.85, 37.54], [1.53, 3.71, 37.47], [4.17, 3.7, 37.47], [2.85, 3.7, 35.61], [4.2, 1.85, 35.67], [1.51, 1.85, 35.67], [0.22, 1.85, 33.78], [1.55, 3.7, 33.74], [4.16, 3.7, 33.74], [2.86, 3.7, 31.88], [4.19, 1.85, 31.88], [1.52, 1.85, 31.88], [0.22, 1.85, 29.97], [1.56, 3.7, 30.01], [4.16, 3.7, 30.0], [2.86, 3.67, 28.08], [4.21, 1.85, 28.09], [1.49, 1.85, 28.11], [0.23, 1.85, 26.09], [1.45, 3.69, 26.34], [4.24, 3.76, 26.36], [0.21, 5.55, 37.54], [1.53, 0.0, 37.47], [4.17, 0.0, 37.47], [2.85, 7.4, 35.61], [4.2, 5.55, 35.67], [1.51, 5.55, 35.67], [0.22, 5.55, 33.78], [1.55, 0.0, 33.74], [4.16, 7.4, 33.74], [2.86, 0.0, 31.88], [4.19, 5.55, 31.88], [1.52, 5.55, 31.88], [0.21, 5.55, 30.0], [1.56, 0.01, 30.01], [4.16, 0.01, 30.0], [2.86, 0.02, 28.08], [4.19, 5.55, 28.14], [1.57, 5.55, 28.21], [0.36, 5.55, 26.4], [1.44, 0.01, 26.34], [4.25, 7.35, 26.36]], "relaxed_positions_A": [[1.69, 3.58, 7.26], [1.69, 0.13, 7.26], [5.28, 5.55, 7.8], [2.72, 1.85, 8.1], [0.14, 7.35, 8.23], [0.14, 3.75, 8.23], [2.41, 5.55, 8.06], [5.06, 1.85, 8.31], [3.75, 3.98, 9.19], [3.76, 7.12, 9.19], [1.06, 3.98, 9.78], [1.07, 7.12, 9.78], [2.49, 1.85, 10.31], [4.99, 5.55, 10.67], [2.64, 0.0, 10.74], [2.64, 3.7, 10.74], [0.23, 1.85, 10.81], [2.77, 5.55, 11.16], [4.16, 3.37, 11.83], [4.16, 0.33, 11.83], [1.55, 3.38, 12.27], [1.55, 0.32, 12.27], [0.08, 5.55, 12.94], [2.85, 1.85, 13.28], [0.0, 0.0, 13.33], [0.0, 3.7, 13.33], [2.42, 5.55, 13.38], [5.2, 1.85, 13.73], [3.77, 4.0, 14.45], [3.77, 7.1, 14.45], [1.13, 4.0, 14.82], [1.13, 7.1, 14.82], [2.56, 1.85, 15.54], [5.06, 5.55, 15.89], [2.64, 0.0, 15.94], [2.64, 3.7, 15.94], [0.22, 1.85, 15.99], [2.72, 5.55, 16.34], [4.15, 3.4, 17.06], [4.15, 0.3, 17.06], [1.51, 3.4, 17.43], [1.51, 0.3, 17.43], [0.08, 5.55, 18.15], [2.85, 1.85, 18.5], [0.0, 0.0, 18.55], [0.0, 3.7, 18.55], [2.42, 5.55, 18.6], [5.2, 1.85, 18.94], [3.75, 4.0, 19.63], [3.75, 7.11, 19.63], [1.13, 3.98, 20.06], [1.13, 7.13, 20.06], [2.56, 1.85, 20.77], [5.04, 5.55, 21.06], [2.66, 0.01, 21.17], [2.66, 3.69, 21.17], [0.24, 1.85, 21.19], [2.7, 5.55, 21.54], [4.23, 3.49, 22.16], [4.23, 0.21, 22.16], [1.6, 3.4, 22.77], [1.6, 0.3, 22.77], [0.17, 5.55, 23.37], [2.74, 1.85, 24.1], [5.25, 0.02, 23.64], [5.25, 3.69, 23.64], [2.46, 5.55, 23.81], [5.13, 1.85, 24.04], [3.79, 3.93, 24.76], [3.79, 7.17, 24.76], [0.22, 1.85, 37.61], [1.55, 3.7, 37.54], [4.18, 3.7, 37.55], [2.86, 3.7, 35.68], [4.21, 1.85, 35.74], [1.52, 1.85, 35.75], [0.23, 1.85, 33.86], [1.56, 3.7, 33.81], [4.18, 3.7, 33.81], [2.87, 3.7, 31.95], [4.21, 1.85, 31.95], [1.53, 1.85, 31.95], [0.23, 1.85, 30.03], [1.57, 3.69, 30.07], [4.17, 3.7, 30.07], [2.88, 3.69, 28.12], [4.23, 1.85, 28.16], [1.52, 1.85, 28.17], [0.31, 1.85, 26.09], [1.49, 3.68, 26.4], [4.29, 3.74, 26.43], [0.22, 5.55, 37.61], [1.55, 0.0, 37.54], [4.18, 0.0, 37.55], [2.86, 7.4, 35.68], [4.21, 5.55, 35.74], [1.52, 5.55, 35.75], [0.23, 5.55, 33.86], [1.56, -0.0, 33.81], [4.18, 7.4, 33.81], [2.87, 0.0, 31.95], [4.21, 5.55, 31.95], [1.53, 5.55, 31.95], [0.23, 5.55, 30.05], [1.57, 0.01, 30.07], [4.17, 0.0, 30.07], [2.88, 0.01, 28.12], [4.23, 5.55, 28.19], [1.58, 5.55, 28.27], [0.42, 5.55, 26.36], [1.49, 0.02, 26.4], [4.29, 7.36, 26.43]], "largest_force_eV_per_A": 0.028}, "run_times": ["structure search with the learned potential PET-MAD and D3 (112 atoms): 283 s on 16 vCPUs (AMD EPYC).", "r²SCAN+rVV10 potentials and edges of a bulk crystal in our DFT code (20 atoms): 5 s on 16 vCPUs (AMD EPYC).", "HSE06 band edges of a bulk crystal in our DFT code (20 atoms): 28 s on 16 vCPUs (AMD EPYC).", "r²SCAN+rVV10 relaxation of a slab in our DFT code, 4 runs (70 to 112 atoms): 292 to 1,776 s each on 16 vCPUs (Intel Xeon).", "r²SCAN+rVV10 single point of a slab in our DFT code, 4 runs (70 to 112 atoms): 179 to 1,274 s each on 16 vCPUs (Intel Xeon).", "r²SCAN+rVV10 relaxation of a slab in our DFT code (42 atoms): 44 s on 16 vCPUs (Intel Xeon).", "r²SCAN+rVV10 single point of a slab in our DFT code (42 atoms): 32 s on 16 vCPUs (Intel Xeon)."]}